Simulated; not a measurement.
{"reaction": "ZrCl4 + GeH3 → ZrCl3 + GeH3Cl", "what": "Abstraction in the gas: GeH3 takes Cl from Zr.", "about": "One reaction of two uncharged molecules in the gas. The first is a precursor for atomic layer or chemical vapour deposition, a fragment of one or the product of its earlier exchanges, and the other a co-reactant, etchant, by-product or radical that it may meet. Such reactions run where doses overlap, and are only analogues of those on a surface. The reaction was listed by rule, so the same pair may react faster in another way, and its molecules may never have been made. Each is taken as a monomer, though some, such as BH3 and many of Al's, dimerise. Formulas show which atoms are joined, and no multiple bonds.", "method": {"program": "PySCF 2.15.1, in Gaussian basis sets with density fitting. Elements beyond Kr have scalar-relativistic core potentials, and lighter ones no relativity.", "search": "The learned potential OrbMol-v2 searched each molecule's shapes, conformers and spins. It sought the path from random guesses with the bonds half made, and by drawing the free molecules together, and followed each saddle down on both sides. Isomers of one complex are taken to interconvert freely.", "structures": "The lowest few forms of each molecule and the lowest path's saddles were relaxed in ωB97X-D3(BJ), in def2-TZVP with def2-SVP on C and H. So were that path's intermediates, and the reactants' complex and the deepest one where the potential binds them by over 34 kJ/mol, in one whole spin. That functional also gave the harmonic vibrations (by finite differences), the dipoles, the Mayer bond orders and the Hirshfeld charges, whose free atoms are spherical, spin-restricted Hartree–Fock ones.", "energies": "Single points on those structures in def2-TZVPD, with no counterpoise correction. ωB97M-V is the main method, and each molecule has the spin that is lowest in it. Open shells are unrestricted, and so is a singlet saddle, pair's complex or molecule with a partly filled d shell, where ωB97X-D3(BJ) finds that lower. Those states were tested for stability only in that functional, from which the others start. The d⁰ molecules of Cr, Ru and Os were tested too, unless a doubt says otherwise, but are taken as open shells only where all four functionals prefer that by 8 kJ/mol or more, since exact exchange favours it. Other singlet molecules are restricted and untested. r²SCAN has no exact exchange, and usually puts barriers too low. Spin–orbit coupling is left out, but for the levels of free O, OH and halogen atoms, which are from separate first-order PBE0 runs in our DFT code.", "CCSD(T)": "On restricted Hartree–Fock orbitals with a frozen core, in def2-TZVPP, plus MP2's change on going to def2-QZVPP. It isn't extrapolated to a complete basis. Transition metals' outer s and p shells, and the d shells of Ga to Br and In to I, are correlated in these valence bases with no counterpoise correction, which overbinds their saddles and complexes (by up to 26 kJ/mol, or 39%, in a few tests in MP2).", "thermal_terms": "Ideal gases at 1 bar, of rigid rotors with unscaled harmonic vibrations, each in one conformer. The entropy of modes under about 100 cm⁻¹ is damped by Grimme's formula. All the methods share these terms.", "rates": "Transition-state theory from the free reactants over each saddle, with Eckart's tunnelling. That is in series with their meeting, as hard spheres 5 Å across, and with the products' parting, by detailed balance with such a meeting (or for a single product, with its falling apart at kT/h). They're forward rates, in the limit of high pressure, with any complex in a steady state. An error of 10 kJ/mol changes one eightfold at 300 °C. The shared entropies' error can be tenfold too, and isn't in the spread."}, "known_errors": ["Against measurements on small molecules, ωB97M-V missed three of our five marks. Its reaction enthalpies are off by 7 kJ/mol on average (8%) in 27 cases with no transition metal, which passed, and by 20 (24%) in 14 with one, which missed. Its 16 rates of abstraction are off threefold on average, which passed. Its 12 other rates are off twentyfold, and their changes between like cases by 106%, which missed. The worst are its only two of transition metals: Ti(NMe2)4 with NH3 is ten million times too slow, for no known reason, and Fe(CO)4 with H2, which changes spin, 20,000 times too fast. Its 20 activation energies are off by 7 kJ/mol (42%), which missed. In that order CCSD(T), which lacks that Ti case, is off by 6%, 16%, elevenfold, eightfold and 21%. Four more cases have no calculated rate. Nearly all the rates are of silanes and germanes, and none is of Mo, W, Ru, Rh or Ir, nor of an exchange between centres, a silylation, an addition to an oxo or a transfer of O.", "In 47 random cases with a rate, most of them small, a separate search from other random starts gave one over ten times higher in 1 (2%), by 300,000 times, and over ten times lower in 2.", "DFT refines only the potential's lowest saddle for a stage, unless that fails. "], "molecules": {"ZrCl4": {"spin": "singlet", "reacting_bonds": ["Zr–Cl 2.31 Å, order 1.12"], "charges_e": ["Zr +0.63"], "dipole_D": 0.01, "symmetry_number": 12}, "GeH3": {"spin": "doublet", "dipole_D": 0.02, "symmetry_number": 3}, "ZrCl3": {"spin": "doublet", "charges_e": ["Zr +0.58"], "dipole_D": 0.01, "symmetry_number": 6}, "GeH3Cl": {"spin": "singlet", "reacting_bonds": ["Ge–Cl 2.15 Å, order 1.01"], "charges_e": ["Ge +0.33"], "dipole_D": 2.04, "symmetry_number": 3}}, "reaction_enthalpy_at_298_K_kJ_mol": {"ωB97M-V": 62.8, "PW6B95-D3(BJ)": 66.9, "PBE0-D3(BJ)": 68.3, "r²SCAN-D4": 80.5, "CCSD(T)": 69.3, "range": "17.7 kJ/mol, 25% of their mean size", "signs": "agree"}, "of_which_zero_point_kJ_mol": 7.4, "reaction_entropy_at_298_K_J_mol_K": 13.1, "ωB97M-V_reaction_free_energy_at_1_bar_kJ_mol": {"100 °C": 57.9, "200 °C": 56.7, "300 °C": 55.6, "400 °C": 54.6}, "paths": [{"whole_spin": "doublet", "tries": 240, "path": "The lowest found. A lower one may exist.", "stages": [{"saddle_between": "the reactants' complex and the products' complex, by descents in DFT", "imaginary_mode_cm-1": "90i", "enthalpy_over_the_free_reactants_at_298_K_kJ_mol": {"ωB97M-V": 42.6, "PW6B95-D3(BJ)": 38.6, "PBE0-D3(BJ)": 38.3, "r²SCAN-D4": 50.0, "CCSD(T)": 51.3, "range": "13.0 kJ/mol, 29% of their mean size", "signs": "agree"}, "of_which_zero_point_kJ_mol": 8.2, "entropy_at_298_K_J_mol_K": -137.4, "parting": ["Zr–Cl 2.60 Å, order 0.48"], "forming": ["Ge–Cl 2.27 Å, order 0.72"], "other_bonds_between_the_two": ["Zr–Ge 3.05 Å, order 0.33"], "charge_on_the_first_reactants_atoms_e": -0.27, "spin_on_them": 0.83, "structure_Å": "Zr 0.00 0.00 0.00; Cl 1.36 -1.41 -1.30; Cl -1.36 1.75 -0.79; Cl -1.94 -1.73 -0.04; Cl 1.30 0.79 1.80; Ge -1.78 -1.20 2.16; H -0.53 -1.87 2.73; H -3.07 -1.88 2.62; H -1.88 0.32 2.29"}], "lowest_complexes_found": [{"what": "the reactants' complex", "enthalpy_over_the_free_reactants_at_298_K_kJ_mol": {"ωB97M-V": -15.8, "PW6B95-D3(BJ)": -24.9, "PBE0-D3(BJ)": -24.2, "r²SCAN-D4": -20.0, "range": "9.1 kJ/mol, 43% of their mean size", "signs": "agree"}, "entropy_at_298_K_J_mol_K": -135.5, "parting": ["Zr–Cl 2.33 Å, order 1.08"], "forming": ["Ge–Cl 3.36 Å, order 0.03"], "other_bonds_between_the_two": ["Zr–Ge 3.06 Å, order 0.34"], "charge_on_the_first_reactants_atoms_e": -0.11, "spin_on_them": 0.34}]}], "rates": {"°C": [100, 200, 300, 400], "log10_rate_constant_cm3_per_molecule_and_s": {"ωB97M-V": [-19.6, -18.3, -17.3, -16.7], "PW6B95-D3(BJ)": [-19.1, -17.8, -17.0, -16.4], "PBE0-D3(BJ)": [-19.1, -17.8, -16.9, -16.3], "r²SCAN-D4": [-20.8, -19.1, -18.0, -17.2], "CCSD(T)": [-20.8, -19.2, -18.1, -17.3], "range": [1.7, 1.4, 1.2, 1.0]}, "ωB97M-V_log10_chance_per_collision": [-10.1, -8.8, -7.9, -7.3], "ωB97M-V_limited_at_300_°C_by": "a saddle", "ωB97M-V_tunnelling_factor_at_the_highest_saddle": [1.0, 1.0, 1.0, 1.0]}, "run_times": ["search over shapes, conformers and spins, with the learned potential OrbMol-v2, 4 runs (4 to 5 atoms): 10 to 13 s each on 4 vCPUs (AMD EPYC, Intel Xeon).", "ωB97X-D3(BJ) relaxations and vibrations, and single points in four functionals, in PySCF (5 atoms): 164 s on 8 vCPUs (AMD EPYC).", "ωB97X-D3(BJ) relaxations and vibrations, and single points in four functionals, in PySCF, 2 runs (4 to 5 atoms): 32 to 82 s each on 4 vCPUs (AMD EPYC).", "ωB97X-D3(BJ) relaxations and vibrations, and single points in four functionals, in PySCF (4 atoms): 292 s on 16 vCPUs (Intel Xeon).", "search for a reaction's path, with the learned potential OrbMol-v2, 2 runs (9 atoms): 148 to 152 s each on 16 vCPUs (AMD EPYC, Intel Xeon).", "ωB97X-D3(BJ) saddle search and vibrations, and single points in four functionals, in PySCF (9 atoms): 3,392 s on 8 vCPUs (Intel Xeon).", "ωB97X-D3(BJ) relaxation of a complex, its vibrations, and single points in four functionals, in PySCF (9 atoms): 1,328 s on 8 vCPUs (Intel Xeon).", "CCSD(T) in a triple-zeta basis, and MP2 in that and a quadruple-zeta one, in PySCF (9 atoms): 8,579 s on 32 vCPUs (AMD EPYC).", "CCSD(T) in a triple-zeta basis, and MP2 in that and a quadruple-zeta one, in PySCF, 2 runs (4 to 5 atoms): 273 to 976 s each on 8 vCPUs (AMD EPYC).", "CCSD(T) in a triple-zeta basis, and MP2 in that and a quadruple-zeta one, in PySCF, 2 runs (4 to 5 atoms): 41 to 65 s each on 4 vCPUs (AMD EPYC)."]}